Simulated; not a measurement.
{"series": "Adsorption of EtSH on the H-ended close-packed faces of group IV", "what_changes": "the crystal", "about": "These values are gathered from the members' own records, and the series may have further members that aren't given here. A pair of members is compared in the methods that have both. The methods disagree on it if two put it in opposite orders, each by more than any stated margin, and it's otherwise too close to tell if one is within that margin. Signs are counted likewise. A percentage is null where the mean size is within the margin. Agreement between methods doesn't show that they're right.", "quantities": [{"quantity": "adsorption energy, in eV", "methods_and_checks": ["Plane-wave PAW DFT, with one adsorbate in a periodic slab's cell. A learned potential proposed the poses, r²SCAN+rVV10 relaxed the best, and the other functionals took its lowest structure, which they relaxed again on metals and left as it was elsewhere, so another form may be lower in them. Each value is for the lowest structure found in which the adsorbate stays whole, counted from the clean slab and the free adsorbate, and is negative for binding. A member that reacted in every start, or in effect in its lowest structure, is missing. Reactions weren't searched for and no barrier was calculated, so a member with no remark on a lower product may be only metastable too. Members can also differ in their cell, as each one's coverage shows, and unlike surfaces in their slab's thickness and in how fully they're ended."], "members": [{"member": "diamond(111), with one H on each top C atom", "note": "1.1 per nm²; no bond to the surface; its class is unchecked against measurements", "r²SCAN+rVV10": -0.31, "rev-vdW-DF2": -0.27, "RPBE-D3": -0.31, "HSE06-D3": -0.34, "ωB97M-V": -0.36}, {"member": "4H-SiC(000-1), with one H on each top C atom", "note": "1.0 per nm²; no bond to the surface; its class is unchecked against measurements", "r²SCAN+rVV10": -0.3, "rev-vdW-DF2": -0.3, "RPBE-D3": -0.37, "HSE06-D3": -0.4, "ωB97M-V": -0.36}, {"member": "4H-SiC(0001), with one H on each top Si atom", "note": "1.0 per nm²; no bond to the surface; its class is unchecked against measurements", "r²SCAN+rVV10": -0.25, "rev-vdW-DF2": -0.25, "RPBE-D3": -0.28, "HSE06-D3": -0.35, "ωB97M-V": -0.31}, {"member": "Si(111), with one H on each top Si atom", "note": "0.9 per nm²; no bond to the surface; its class is unchecked against measurements", "r²SCAN+rVV10": -0.25, "rev-vdW-DF2": -0.26, "RPBE-D3": -0.27, "HSE06-D3": -0.34, "ωB97M-V": -0.31}, {"member": "Ge(111), with one H on each top Ge atom", "note": "0.8 per nm²; no bond to the surface; its class is unchecked against measurements", "r²SCAN+rVV10": -0.26, "rev-vdW-DF2": -0.25, "RPBE-D3": -0.27, "HSE06-D3": -0.35, "ωB97M-V": -0.32}], "agreement": {"margin": 0.05, "all methods": {"on_each_member's_sign": {"agree": 5, "disagree": 0}, "on_each_pair's_order": {"agree": 0, "disagree": 0, "too_close_to_tell": 10}}, "rev-vdW-DF2 against r²SCAN+rVV10": {"on_each_member's_sign": {"agree": 5, "disagree": 0}, "on_each_pair's_order": {"agree": 0, "disagree": 0, "too_close_to_tell": 10}, "mean_difference": 0.008, "mean_absolute_difference_as_percent_of_the_mean_size": 4.4, "mean_absolute_difference_in_changes_between_members_as_percent_of_their_mean_size": null}, "RPBE-D3 against r²SCAN+rVV10": {"on_each_member's_sign": {"agree": 5, "disagree": 0}, "on_each_pair's_order": {"agree": 0, "disagree": 0, "too_close_to_tell": 10}, "mean_difference": -0.026, "mean_absolute_difference_as_percent_of_the_mean_size": 9.5, "mean_absolute_difference_in_changes_between_members_as_percent_of_their_mean_size": null}, "HSE06-D3 against r²SCAN+rVV10": {"on_each_member's_sign": {"agree": 5, "disagree": 0}, "on_each_pair's_order": {"agree": 0, "disagree": 0, "too_close_to_tell": 10}, "mean_difference": -0.082, "mean_absolute_difference_as_percent_of_the_mean_size": 29.9, "mean_absolute_difference_in_changes_between_members_as_percent_of_their_mean_size": null}, "ωB97M-V against r²SCAN+rVV10": {"on_each_member's_sign": {"agree": 5, "disagree": 0}, "on_each_pair's_order": {"agree": 0, "disagree": 0, "too_close_to_tell": 10}, "mean_difference": -0.058, "mean_absolute_difference_as_percent_of_the_mean_size": 21.2, "mean_absolute_difference_in_changes_between_members_as_percent_of_their_mean_size": null}}}]}